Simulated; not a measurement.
{"formula": "CaSi2O5", "space_group": "C2/c", "property": "dielectric response", "method": {"name": "r²SCAN perturbation theory, at 0 K", "program": "dft", "known_error": "In our tests against measurements, in r²SCAN, electronic permittivities of main-group and closed-shell compounds were typically 4% too high (65 crystals), and static ones under 20 were 4% off (85, mostly measured at room temperature)."}, "notes": ["The indices and the reflectance, at normal incidence, hold well below the gap and above the vibrations, and the polarisability is by Clausius and Mossotti's relation. A single permittivity is a mean over directions, and the single index and the reflectance follow from the mean electronic permittivity. The principal indices are listed lowest first, and the birefringence is their spread.", "Tensors have x along a and y in the plane of a and b, and a Born tensor is that of the atom at its site's listed position, with a row for each direction of the field. An element's sites are numbered in the structure's order.", "The listed frequencies are harmonic, at Γ and transverse, with each degenerate set given once. Stability away from Γ wasn't calculated.", "The remaining notes are on the crystal's structure and ground state.", "The gap in r²SCAN is typically 20 to 30% too narrow, by our tests."], "structure": {"cell": {"a": 6.355, "b": 8.393, "c": 6.561, "beta": 113.35}, "sites": [["Ca", "4e", 0, 0.3286, 0.25], ["Si", "4a", 0, 0, 0], ["Si", "4e", 0, 0.6858, 0.25], ["O", "4e", 0, 0.0593, 0.25], ["O", "8f", 0.0958, 0.2003, 0.6037], ["O", "8f", 0.1977, 0.4332, 0.9129]], "relaxed_in": "r²SCAN", "starting_structure": "a guess, made by putting other elements into another crystal's structure, and relaxing or resizing it with learned potentials"}, "values": {"static_permittivity": 9.75, "electronic_permittivity": 3.09, "ionic_permittivity": 6.66, "refractive_index": 1.76, "principal_refractive_indices": [1.737, 1.755, 1.785], "birefringence": 0.048, "reflectance_below_the_gap": 0.076, "electronic_polarisability_Å3_per_formula_unit": 7.88, "static_permittivity_tensor": [[11.2, 0, -0.02], [0, 9.14, 0], [-0.02, 0, 8.89]], "electronic_permittivity_tensor": [[3.04, 0, 0.03], [0, 3.19, 0], [0.03, 0, 3.06]], "born_charges_e": [{"site": "Ca", "mean": 2.43, "tensor": [[2.38, 0, 0.07], [0, 2.62, 0], [0.06, 0, 2.29]]}, {"site": "Si1", "mean": 4.08, "tensor": [[4.06, 0.3, -0.07], [0.22, 4.09, 0.06], [0.21, 0.03, 4.1]]}, {"site": "Si2", "mean": 3.22, "tensor": [[3.08, 0, 0.25], [0, 3.46, 0], [-0.03, 0, 3.11]]}, {"site": "O1", "mean": -1.98, "tensor": [[-1.62, 0, 0.53], [0, -1.9, 0], [0.44, 0, -2.43]]}, {"site": "O2", "mean": -1.94, "tensor": [[-1.77, 0.18, 0.13], [0.18, -2.21, -0.39], [0.15, -0.4, -1.83]]}, {"site": "O3", "mean": -1.94, "tensor": [[-2.18, -0.43, -0.52], [-0.36, -1.92, -0.22], [-0.49, -0.26, -1.71]]}], "infrared_active_frequencies_cm-1": [169, 259, 273, 300, 311, 359, 360, 378, 431, 446, 449, 456, 463, 510, 545, 555, 612, 622, 732, 856, 908, 912, 943, 948], "permittivity_that_each_adds": [1.16, 0.27, 0.0, 0.26, 0.06, 0.43, 0.8, 0.71, 0.36, 0.14, 0.21, 0.25, 0.42, 0.32, 0.25, 0.06, 0.04, 0.13, 0.05, 0.35, 0.04, 0.16, 0.12, 0.04], "other_optical_frequencies_cm-1": [115, 161, 197, 258, 280, 321, 353, 355, 399, 415, 445, 466, 542, 570, 580, 642, 764, 887, 911, 921, 1025], "highest_polar_longitudinal_frequency_cm-1": 1053}, "ground_state": {"method": "r²SCAN", "program": "dft", "energy_above_hull_meV_per_atom": 61, "magnetic_order": "none"}, "notes_on_the_results": {"notes": ["Of the 6.66 that the ions add to the mean permittivity, 1.16 comes from the vibration at 169 cm⁻¹ (kinetic energy 67% Ca, 23% O and 10% Si), 0.80 from that at 360 cm⁻¹ (47% O, 40% Si and 13% Ca) and 0.71 from that at 378 cm⁻¹ (58% O and 41% Si). The polar vibrations' mean frequency, weighted by what each adds and taken over inverse squares, is 301 cm⁻¹.", "The lowest optical vibration's kinetic energy is 73% Ca and 22% O, and the highest one's 75% O and 25% Si.", "The structure's symmetry forbids piezoelectricity.", "The remaining notes are on the crystal's structure and ground state.", "The crystal's relaxation began in space group P-1 with 16 atoms in the primitive cell, and ended within 0.03 Å of the higher symmetry of space group C2/c."]}, "run_times": {"this_property": ["r²SCAN DFPT Γ-point phonons, permittivity and Born charges with their ground state (16 atoms, 72 k-points, further k-points of its own for the field's response): 49 s on 16 vCPUs (Intel Xeon)."]}}